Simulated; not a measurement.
{"subject": "Diffusion of S in place of Cu, with one Cu vacancy, along the (211) twin boundary of CuAl2 (θ phase)", "series": ["Vacancies, alone or with a guest, diffusing along the (211) twin boundary of CuAl2 (θ phase), in which the moving element changes", "Diffusion of S in place of Cu, with one Cu vacancy, along grain boundaries of CuAl2 (θ phase), in which the boundary changes"], "method": "Plane-wave PAW r²SCAN, at a cutoff of 450 eV, with no spin–orbit coupling, zero-point energy, tunnelling or entropy. The periodic cell has 144 sites and one defect, 8.4 Å from its images. Its size is fixed, as are the atoms at its second boundary, 14.1 Å away. The perfect crystal's cell has 96 sites, and meshes that are about as dense. A learned potential proposed the defect's forms and the hops between them, some of several atoms at once, within about 4.5 Å of the boundary. An optimiser of ours then relaxed on r²SCAN's forces the forms that might be lowest, and the forms and saddles of the lowest routes, aiming at 0.03 eV/Å, on 5 k-points and with a Gaussian smearing of 0.25 eV. Those runs had no spin. It passed by those of the host's hops that the potential, corrected by the case's DFT results, put about 0.3 eV or more under their route's top. Hops in which atoms pass from site to site in a ring round the cell, or that take an antisite about half its width from the rest of the defect, were left out. Each relaxed hop was traced from end to end, in steps that move no atom by more than about 1 Å, so a short one may have no points but its ends and its top. No frequencies were calculated. Each energy is a single point on 27 k-points, with a search for lower electronic states, extrapolated from a smearing of 0.15 eV. There the program solves a few k-points and interpolates to the rest, and the search's trials take a coarser mesh. The other methods are such single points on r²SCAN's deciding structures, on 27 k-points, scaled to their own volume of CuAl2: PBEsol (360 eV, lengths × 1.0011) and RPBE (360 eV, lengths × 1.0199). Lengths, charges and moments are r²SCAN's. A route is a chain of hops that carries S on without end, at least partly along the named direction, and its migration barrier is its highest point over that defect's lowest form. A guest and its vacancy or extra atom travel together, within about half the cell's width, so routes on which they part are left out. Of the host's atoms only Cu was sent from site to site, so forms and routes with antisites weren't sought, though any that turned up count. They could raise or lower the barrier. Each migration barrier counts from the lowest state in its own cell, so where the boundary binds the mover it can have a higher one than the crystal and still carry more.", "known_errors": "In random cases without a gap, a second search, twice as hard and on another potential, changed the easiest direction's value by 0.03 eV on average (2% of the mean value), and by over 0.1 eV in 4 of 32, and the other direction's by 0.02 eV on average (1% of the mean value), and by over 0.1 eV in 3 of 32. In tests, mostly of metals' grain boundaries, a new search in a cell of about twice the area changed the easiest direction's value by 0.15 eV on average (8% of the mean value), and by over 0.1 eV in 7 of 12, and the other direction's by 0.13 eV on average (6% of the mean value), and by over 0.1 eV in 3 of 11. One ordered boundary or interface at 0 K isn't a real one, which is more disordered and has many routes. ", "lab_check": "Too few measurements could be compared to pass or fail our migration barriers in conducting compounds. The mean error of r²SCAN was 1.56 eV for 3 loosely measured activation energies of guests in films of TiN (205% of their size, with all of ours too high). Such measurements disagree widely, and a film may have open gaps between its grains.", "clean_boundary": {"method": "r²SCAN", "crystal": "θ phase", "disorientation_deg": 68.16, "energy_J_m2": 0.283, "excess_volume_A": -0.0, "work_of_separation_J_m2": 2.2, "roomiest_hole_radius_A": 2.11, "roomiest_hole_radius_in_the_bulk_A": 1.85, "repeat_in_coincidence_cells": 1, "found_by": "A search of 873 trials on interatomic potentials, ranked by the learned PET-MAD, varied the grains' slide, the boundary's number of atoms and its repeat, at the crystal's composition. r²SCAN relaxed the lowest candidates, and this is the lowest of those that ended soundly, or the simplest that ties with it."}, "doubts": ["At the boundary a lone Cu vacancy's lowest route passes through antisites in r²SCAN. Those weren't sought systematically beside the guest, so the guest's barrier may be too high, and its values don't compare with that vacancy's.", "Some of these results are doubtful; see the notes after them."], "in_the_perfect_crystal": [{"defect": "S in place of Cu, with one Cu vacancy", "searched": {"PET-MAD": {"starts": 111, "forms": 53, "paths": 242}, "r²SCAN": {"forms": 5, "paths": 3, "further_tops_looked_at": 10}}, "forms": [{"form": "A", "S": {"neighbours_A": {"Al": [2.31, 2.43, 2.44, 2.64, 2.89], "Cu": [2.63]}, "next_atom_beyond_those_A": 3.27, "Voronoi_volume_A3": 17.0, "from_the_nearest_Cu_site_A": 2.37}, "antisites": ["Al on Cu, 2.4 Å from the empty site"], "atoms_between_sites": ["S"], "element_of_the_empty_site": "Cu", "emptiest_Cu_site_before_it_was_emptied": {"neighbours_A": {"Cu": [2.4, 2.4], "Al": [2.56, 2.56, 2.56, 2.56, 2.56, 2.56, 2.56, 2.56]}, "next_atom_beyond_those_A": 4.24, "Voronoi_volume_A3": 12.1}, "nearest_atom_to_that_site_now_A": 2.1, "S_to_that_A": 2.37, "host_atoms_well_off_their_sites": 1, "over_the_lowest_form_eV": {"r²SCAN": 0.0}}, {"form": "B", "S": {"neighbours_A": {"Al": [2.29, 2.41, 2.44, 2.52]}, "next_atom_beyond_those_A": 2.85, "Voronoi_volume_A3": 17.4, "from_the_nearest_Cu_site_A": 2.37}, "antisites": ["Al on Cu, 4.2 Å from the empty site"], "atoms_between_sites": ["S"], "element_of_the_empty_site": "Cu", "emptiest_Cu_site_before_it_was_emptied": {"neighbours_A": {"Cu": [2.4, 2.4], "Al": [2.56, 2.56, 2.56, 2.56, 2.56, 2.56, 2.56, 2.56]}, "next_atom_beyond_those_A": 4.24, "Voronoi_volume_A3": 12.1}, "nearest_atom_to_that_site_now_A": 0.21, "S_to_that_A": 2.71, "host_atoms_well_off_their_sites": 1, "over_the_lowest_form_eV": {"r²SCAN": 0.04}}, {"form": "C", "S": {"neighbours_A": {"Al": [2.4, 2.4, 2.4, 2.44], "Cu": [2.51]}, "next_atom_beyond_those_A": 2.91, "Voronoi_volume_A3": 16.3, "from_the_nearest_Cu_site_A": 2.53}, "antisites": ["Al on Cu, 2.4 Å from the empty site"], "atoms_between_sites": ["S"], "element_of_the_empty_site": "Cu", "emptiest_Cu_site_before_it_was_emptied": {"neighbours_A": {"Cu": [2.4, 2.4], "Al": [2.56, 2.56, 2.56, 2.56, 2.56, 2.56, 2.56, 2.56]}, "next_atom_beyond_those_A": 4.24, "Voronoi_volume_A3": 12.1}, "nearest_atom_to_that_site_now_A": 2.11, "S_to_that_A": 3.31, "host_atoms_well_off_their_sites": 1, "over_the_lowest_form_eV": {"r²SCAN": 0.4}}, {"form": "D", "S": {"neighbours_A": {"Al": [2.35, 2.38, 2.42, 2.76], "Cu": [2.51, 2.57]}, "next_atom_beyond_those_A": 3.22, "Voronoi_volume_A3": 16.3, "from_the_nearest_Cu_site_A": 2.51}, "antisites": ["Al on Cu, 4.8 Å from the empty site"], "atoms_between_sites": ["S"], "element_of_the_empty_site": "Cu", "emptiest_Cu_site_before_it_was_emptied": {"neighbours_A": {"Cu": [2.4, 2.4], "Al": [2.56, 2.56, 2.56, 2.56, 2.56, 2.56, 2.56, 2.56]}, "next_atom_beyond_those_A": 4.24, "Voronoi_volume_A3": 12.1}, "nearest_atom_to_that_site_now_A": 0.12, "S_to_that_A": 3.33, "host_atoms_well_off_their_sites": 1, "over_the_lowest_form_eV": {"r²SCAN": 0.73}}], "main_hops": [{"hop": 1, "between_forms": ["C", "A"], "atoms_that_move_A": [["S", 1.89]], "S_at_the_top": {"neighbours_A": {"Al": [2.37, 2.43], "Cu": [2.38]}, "next_atom_beyond_those_A": 2.74, "Voronoi_volume_A3": 16.3}, "top_over_its_two_ends_eV": {"r²SCAN": [0.13, 0.53]}, "top_over_the_lowest_form_eV": {"r²SCAN": 0.53}}, {"hop": 2, "between_forms": ["D", "one that isn't listed"], "atoms_that_move_A": [["Al", 2.01], ["S", 0.82]], "S_at_the_top": {"neighbours_A": {"Al": [2.29, 2.35, 2.36, 2.41], "Cu": [2.63]}, "next_atom_beyond_those_A": 2.97, "Voronoi_volume_A3": 14.8}, "top_over_the_lowest_form_eV": {"r²SCAN": 1.3}}, {"hop": 3, "between_forms": ["D", "A"], "atoms_that_move_A": [["Cu", 2.38]], "Cu_at_the_top": {"neighbours_A": {"Al": [2.35, 2.43, 2.45, 2.45]}, "next_atom_beyond_those_A": 2.87, "Voronoi_volume_A3": 15.7}, "top_over_its_two_ends_eV": {"r²SCAN": [0.58, 1.31]}, "top_over_the_lowest_form_eV": {"r²SCAN": 1.31}}], "lowest_route_in_any_direction": {"hops_in_a_repeat": 12, "repeat_A": 4.8, "highest_hop": 3, "migration_barrier_eV": {"r²SCAN": 1.31, "PBEsol": 1.19, "RPBE": 1.06}}}], "at_the_boundary": [{"defect": "S in place of Cu, with one Cu vacancy", "searched": {"PET-MAD": {"starts": 542, "forms": 362, "paths": 642}, "r²SCAN": {"forms": 19, "paths": 14, "further_tops_looked_at": 20}}, "forms": [{"form": "A", "S": {"height_A": 1.15, "neighbours_A": {"Al": [2.31, 2.37, 2.42], "Cu": [2.38]}, "next_atom_beyond_those_A": 3.02, "Voronoi_volume_A3": 17.8, "from_the_nearest_Cu_site_A": 1.89}, "antisites": ["Al on Cu, 4.2 Å from the empty site"], "atoms_between_sites": ["S"], "element_of_the_empty_site": "Cu", "emptiest_Cu_site_before_it_was_emptied": {"height_A": 0.71, "neighbours_A": {"Cu": [2.38, 2.42, 2.47], "Al": [2.54, 2.55, 2.56, 2.57, 2.64, 2.67, 2.78]}, "next_atom_beyond_those_A": 3.09, "Voronoi_volume_A3": 12.7}, "nearest_atom_to_that_site_now_A": 0.12, "S_to_that_A": 2.53, "host_atoms_well_off_their_sites": 1, "over_the_lowest_form_eV": {"r²SCAN": 0.0}}, {"form": "B", "S": {"height_A": 1.25, "neighbours_A": {"Al": [2.31, 2.33, 2.41], "Cu": [2.5]}, "next_atom_beyond_those_A": 2.96, "Voronoi_volume_A3": 17.5, "from_the_nearest_Cu_site_A": 1.99}, "antisites": ["Al on Cu, 2.4 Å from the empty site"], "atoms_between_sites": ["S"], "element_of_the_empty_site": "Cu", "emptiest_Cu_site_before_it_was_emptied": {"height_A": 0.71, "neighbours_A": {"Cu": [2.38, 2.42, 2.47], "Al": [2.54, 2.55, 2.56, 2.57, 2.64, 2.67, 2.78]}, "next_atom_beyond_those_A": 3.09, "Voronoi_volume_A3": 12.7}, "nearest_atom_to_that_site_now_A": 0.27, "S_to_that_A": 2.55, "host_atoms_well_off_their_sites": 1, "over_the_lowest_form_eV": {"r²SCAN": 0.09}}, {"form": "C", "S": {"height_A": 0.84, "neighbours_A": {"Al": [2.23, 2.33, 2.35]}, "next_atom_beyond_those_A": 2.8, "Voronoi_volume_A3": 17.4, "from_the_nearest_Cu_site_A": 1.41}, "emptiest_Cu_site_before_it_was_emptied": {"height_A": 0.71, "neighbours_A": {"Cu": [2.38, 2.42, 2.47], "Al": [2.54, 2.55, 2.56, 2.57, 2.64, 2.67, 2.78]}, "next_atom_beyond_those_A": 3.09, "Voronoi_volume_A3": 12.7}, "nearest_atom_to_that_site_now_A": 1.97, "S_to_that_A": 1.97, "over_the_lowest_form_eV": {"r²SCAN": 0.51}}, {"form": "D", "S": {"height_A": 0.84, "neighbours_A": {"Al": [2.21, 2.31, 2.32], "Cu": [2.3]}, "next_atom_beyond_those_A": 2.89, "Voronoi_volume_A3": 15.5, "from_the_nearest_Cu_site_A": 1.55}, "emptiest_Cu_site_before_it_was_emptied": {"height_A": 0.71, "neighbours_A": {"Cu": [2.38, 2.42, 2.47], "Al": [2.54, 2.55, 2.56, 2.57, 2.64, 2.67, 2.78]}, "next_atom_beyond_those_A": 3.09, "Voronoi_volume_A3": 12.7}, "nearest_atom_to_that_site_now_A": 2.22, "S_to_that_A": 2.93, "over_the_lowest_form_eV": {"r²SCAN": 0.8}}, {"form": "E", "S": {"height_A": 0.34, "neighbours_A": {"Al": [2.24, 2.3, 2.31, 2.32]}, "next_atom_beyond_those_A": 3.17, "Voronoi_volume_A3": 16.7, "from_the_nearest_Cu_site_A": 2.77}, "emptiest_Cu_site_before_it_was_emptied": {"height_A": 0.71, "neighbours_A": {"Cu": [2.38, 2.42, 2.47], "Al": [2.54, 2.55, 2.56, 2.57, 2.64, 2.67, 2.78]}, "next_atom_beyond_those_A": 3.09, "Voronoi_volume_A3": 12.7}, "nearest_atom_to_that_site_now_A": 2.27, "S_to_that_A": 2.77, "over_the_lowest_form_eV": {"r²SCAN": 0.81}}, {"form": "F", "S": {"height_A": 0.76, "neighbours_A": {"Al": [2.25, 2.31, 2.34, 2.36]}, "next_atom_beyond_those_A": 3.0, "Voronoi_volume_A3": 15.4, "from_the_nearest_Cu_site_A": 1.57}, "antisites": ["Al on Cu, 4.2 Å from the empty site"], "atoms_between_sites": ["Cu", "S"], "element_of_the_empty_site": "Cu", "emptiest_Cu_site_before_it_was_emptied": {"height_A": 0.71, "neighbours_A": {"Cu": [2.38, 2.42, 2.47], "Al": [2.54, 2.55, 2.56, 2.57, 2.64, 2.67, 2.78]}, "next_atom_beyond_those_A": 3.09, "Voronoi_volume_A3": 12.7}, "nearest_atom_to_that_site_now_A": 0.53, "S_to_that_A": 2.45, "host_atoms_well_off_their_sites": 2, "over_the_lowest_form_eV": {"r²SCAN": 1.17}}], "main_hops": [{"hop": 1, "between_forms": ["one that isn't listed", "one that isn't listed"], "atoms_that_move_A": [["Cu", 3.32]], "Cu_at_the_top": {"height_A": 1.75, "neighbours_A": {"S": [2.24], "Al": [2.34, 2.41, 2.6], "Cu": [2.59]}, "next_atom_beyond_those_A": 2.92, "Voronoi_volume_A3": 16.5}, "top_over_the_lowest_form_eV": {"r²SCAN": 1.31}}, {"hop": 2, "between_forms": ["one that isn't listed", "one that isn't listed"], "atoms_that_move_A": [["Cu", 2.09], ["S", 1.4], ["Al", 0.98]], "S_at_the_top": {"height_A": 1.97, "neighbours_A": {"Cu": [2.16], "Al": [2.32, 2.35, 2.65, 2.69]}, "next_atom_beyond_those_A": 3.11, "Voronoi_volume_A3": 16.5}, "top_over_the_lowest_form_eV": {"r²SCAN": 1.32}}, {"hop": 3, "between_forms": ["E", "D"], "atoms_that_move_A": [["S", 2.13], ["Al", 0.96], ["Al", 0.86]], "S_at_the_top": {"height_A": 0.34, "neighbours_A": {"Al": [2.21, 2.34]}, "next_atom_beyond_those_A": 2.6, "Voronoi_volume_A3": 15.8}, "top_over_its_two_ends_eV": {"r²SCAN": [0.57, 0.58]}, "top_over_the_lowest_form_eV": {"r²SCAN": 1.38}}, {"hop": 4, "between_forms": ["F", "C"], "atoms_that_move_A": [["Cu", 2.72], ["Al", 1.93]], "Cu_at_the_top": {"height_A": 1.33, "neighbours_A": {"Cu": [2.45, 2.71], "Al": [2.49, 2.58, 2.62, 2.63, 2.74]}, "next_atom_beyond_those_A": 3.22, "Voronoi_volume_A3": 16.8}, "top_over_its_two_ends_eV": {"r²SCAN": [0.25, 0.91]}, "top_over_the_lowest_form_eV": {"r²SCAN": 1.42}}], "lowest_route_along_[01-1]": {"hops_in_a_repeat": 18, "repeat_A": {"[01-1]": 0.84, "normal to [01-1]": 4.8}, "highest_hop": 4, "migration_barrier_eV": {"r²SCAN": 1.42, "PBEsol": 1.28, "RPBE": 1.17}}, "lowest_route_along_the_normal_to_[01-1]": {"hops_in_a_repeat": 18, "repeat_A": {"[01-1]": 0.84, "normal to [01-1]": 4.8}, "highest_hop": 4, "migration_barrier_eV": {"r²SCAN": 1.42, "PBEsol": 1.28, "RPBE": 1.17}}}], "result": {"in the perfect crystal": {"migration_barrier_eV": {"r²SCAN": 1.31, "PBEsol": 1.19, "RPBE": 1.06}}, "along [01-1]": {"migration_barrier_eV": {"r²SCAN": 1.42, "PBEsol": 1.28, "RPBE": 1.17}}, "along the normal to [01-1]": {"migration_barrier_eV": {"r²SCAN": 1.42, "PBEsol": 1.28, "RPBE": 1.17}}, "segregation_energy_eV_negative_if_bound": {"r²SCAN": -0.8, "PBEsol": -0.78, "RPBE": -0.73}, "easiest_top_over_the_lowest_state_in_the_perfect_crystal_eV": {"r²SCAN": 0.62, "PBEsol": 0.5, "RPBE": 0.44}, "easiest_direction_less_the_perfect_crystal_eV": {"r²SCAN": 0.11, "PBEsol": 0.08, "RPBE": 0.11}, "agreement": "The methods agree on the sign. In r²SCAN, PBEsol and RPBE the migration barrier is higher along the boundary. They span 0.03 eV, or 27% of the largest.", "with_the_segregation_energy_counted": {"about": "That difference plus the segregation energy is the change in the activation energy of the flux that this defect carries, while it's dilute and in equilibrium with the perfect crystal. A strongly bound one soon fills its sites, and then gains less. Another defect may carry more.", "easiest_direction_less_the_perfect_crystal_eV": {"r²SCAN": -0.69, "PBEsol": -0.7, "RPBE": -0.62}, "agreement": "The methods agree on the sign. In r²SCAN, PBEsol and RPBE that flux has a lower activation energy along the boundary. They span 0.08 eV, or 11% of the largest."}, "log10_rates": {"about": "The common logarithm of (kT/h) exp(−E/kT), per second, with that migration barrier as E. The prefactor is assumed, and entropies and correlation are left out, so it may be off by a few powers of ten. It's for a defect that is already there.", "at_100_C": {"easiest direction": {"r²SCAN": -6.3, "PBEsol": -4.4, "RPBE": -2.9, "spread": 3.4}, "perfect crystal": {"r²SCAN": -4.8, "PBEsol": -3.2, "RPBE": -1.4, "spread": 3.4}}, "at_400_C": {"easiest direction": {"r²SCAN": 2.5, "PBEsol": 3.6, "RPBE": 4.4, "spread": 1.9}, "perfect crystal": {"r²SCAN": 3.3, "PBEsol": 4.2, "RPBE": 5.2, "spread": 1.9}}}}, "structures": {"of": "S in place of Cu, with one Cu vacancy, at the boundary, relaxed in r²SCAN", "cell_A": [[6.8402, -4.8015, 0.0], [1.689, 9.603, 0.0], [0.0, 0.0, 28.1067]], "boundary_at_z_A": 14.05, "symbols": "Al Al Al Al Al Al Al Al Al Al Al Al Al Al Al Al Cu Cu Cu Cu Cu Cu Cu Cu Al Al Al Al Al Al Al Al Al Al Al Al Al Al Al Al Al Al Al Al Al Al Al Al Al Al Al Al Al Al Al Al Al Al Al Al Al Al Al Al Al Al Al Al Al Al Al Al Al Al Al Al Al Al Al Al Al Al Al Al Al Al Al Al Al Al Al Al Al Al Al Al Al Al Al Al Al Al Al Al Cu Cu Cu Cu Cu Cu Cu Cu Cu Cu Cu Cu Cu Cu Cu Cu Cu Cu Cu Cu Cu Cu Cu Cu Cu Cu Cu Cu Cu Cu Cu Cu Cu Cu Cu Cu Cu Cu S", "lowest_form_A": [[5.3, 4.05, 1.02], [6.82, 1.18, 1.32], [2.38, 4.43, 1.5], [3.8, 1.88, 1.7], [5.43, 0.67, 26.75], [0.71, 0.08, 27.03], [3.82, 3.08, 27.09], [7.02, 2.82, 27.39], [6.14, 8.85, 1.02], [7.67, 5.98, 1.32], [3.22, 9.23, 1.5], [4.64, 6.68, 1.7], [6.27, 5.47, 26.75], [1.55, 4.88, 27.03], [4.67, 7.88, 27.09], [7.87, 7.62, 27.39], [1.46, 2.08, 0.71], [7.63, 3.55, 1.82], [1.59, 2.34, 26.37], [3.09, 0.71, 27.65], [2.31, 6.88, 0.71], [8.48, 8.35, 1.82], [2.43, 7.14, 26.37], [3.93, 5.51, 27.65], [1.45, 2.06, 3.26], [3.84, 4.24, 3.67], [6.14, 2.62, 3.7], [8.47, 4.72, 4.0], [5.28, 0.24, 5.6], [7.62, 2.4, 5.93], [2.28, 0.77, 6.04], [4.63, 2.93, 6.34], [2.26, 3.17, 7.94], [3.76, 0.54, 8.27], [6.95, 3.72, 8.34], [0.77, 1.05, 8.69], [6.1, 1.36, 10.26], [0.77, 3.46, 10.55], [3.11, 1.86, 10.69], [5.42, 4.06, 10.99], [3.06, 4.22, 12.58], [7.63, 4.9, 12.86], [4.65, 1.68, 12.92], [1.58, 2.1, 13.24], [3.19, 0.78, 15.08], [1.72, 3.57, 15.42], [6.15, 0.22, 15.59], [4.64, 2.9, 15.78], [7.12, 2.72, 17.49], [4.74, 0.56, 17.77], [2.4, 2.13, 17.73], [0.17, 0.02, 18.12], [3.26, 4.58, 19.68], [0.96, 2.4, 20.01], [6.28, 4.04, 20.15], [3.9, 1.89, 20.43], [6.27, 1.66, 22.05], [4.78, 4.29, 22.37], [1.6, 1.1, 22.44], [7.77, 3.79, 22.78], [2.43, 3.49, 24.34], [7.75, 1.4, 24.61], [5.38, 3.0, 24.82], [3.07, 0.8, 25.1], [2.29, 6.86, 3.26], [4.68, 9.04, 3.68], [6.99, 7.42, 3.7], [9.31, 9.52, 4.0], [6.13, 5.05, 5.61], [8.47, 7.19, 5.92], [3.13, 5.57, 6.04], [5.47, 7.73, 6.34], [3.12, 7.99, 7.94], [4.61, 5.35, 8.26], [7.79, 8.52, 8.34], [1.62, 5.87, 8.66], [6.94, 6.18, 10.26], [1.62, 8.27, 10.54], [3.97, 6.65, 10.7], [6.3, 8.87, 11.04], [3.99, 9.07, 12.69], [8.71, 9.6, 12.99], [5.47, 6.57, 12.96], [2.44, 6.84, 13.23], [4.09, 5.56, 15.06], [0.22, 7.65, 14.76], [9.76, 3.58, 15.29], [5.67, 7.72, 15.78], [8.06, 7.55, 17.38], [5.55, 5.35, 17.76], [3.22, 7.02, 17.77], [0.93, 4.91, 18.1], [4.15, 9.35, 19.72], [1.77, 7.22, 20.02], [7.14, 8.81, 20.12], [4.78, 6.67, 20.42], [7.13, 6.44, 22.03], [5.62, 9.08, 22.35], [2.44, 5.9, 22.43], [8.6, 8.58, 22.77], [3.28, 8.29, 24.34], [8.59, 6.21, 24.62], [6.22, 7.8, 24.82], [3.92, 5.6, 25.1], [5.32, 0.3, 3.05], [3.79, 1.77, 4.23], [2.27, 3.23, 5.39], [8.46, 4.72, 6.55], [6.11, 1.39, 7.72], [4.61, 2.87, 8.88], [3.1, 4.34, 10.04], [0.75, 0.97, 11.24], [6.94, 2.55, 12.34], [5.3, 4.04, 13.52], [0.03, -3.5, 15.84], [3.22, 4.54, 17.12], [4.75, 3.04, 18.32], [6.25, 1.57, 19.53], [0.1, 0.1, 20.67], [2.43, 3.43, 21.81], [3.92, 1.96, 22.97], [5.41, 0.52, 24.17], [7.76, 3.89, 25.31], [6.16, 5.1, 3.05], [4.64, 6.57, 4.23], [3.12, 8.04, 5.39], [9.3, 9.52, 6.55], [6.96, 6.2, 7.73], [5.45, 7.69, 8.89], [3.96, 9.13, 10.1], [1.59, 5.8, 11.2], [7.78, 7.34, 12.32], [6.37, 8.88, 13.64], [8.05, 7.4, 14.83], [4.14, 9.31, 17.16], [5.64, 7.8, 18.31], [7.16, 6.34, 19.43], [0.93, 4.89, 20.65], [3.28, 8.22, 21.82], [4.79, 6.75, 22.97], [6.26, 5.32, 24.19], [8.6, 8.69, 25.31], [7.98, 5.04, 15.2]], "top_of_the_easiest_route_A": [[5.3, 4.05, 1.02], [6.82, 1.18, 1.32], [2.38, 4.43, 1.5], [3.8, 1.88, 1.7], [5.43, 0.67, 26.75], [0.71, 0.08, 27.03], [3.82, 3.08, 27.09], [7.02, 2.82, 27.39], [6.14, 8.85, 1.02], [7.67, 5.98, 1.32], [3.22, 9.23, 1.5], [4.64, 6.68, 1.7], [6.27, 5.47, 26.75], [1.55, 4.88, 27.03], [4.67, 7.88, 27.09], [7.87, 7.62, 27.39], [1.46, 2.08, 0.71], [7.63, 3.55, 1.82], [1.59, 2.34, 26.37], [3.09, 0.71, 27.65], [2.31, 6.88, 0.71], [8.48, 8.35, 1.82], [2.43, 7.14, 26.37], [3.93, 5.51, 27.65], [1.46, 2.06, 3.26], [3.86, 4.24, 3.66], [6.16, 2.61, 3.7], [8.49, 4.72, 3.99], [5.32, 0.24, 5.6], [7.67, 2.39, 5.91], [2.33, 0.77, 6.04], [4.68, 2.91, 6.31], [2.34, 3.18, 7.92], [3.84, 0.54, 8.25], [7.02, 3.72, 8.33], [0.84, 1.06, 8.64], [6.19, 1.38, 10.26], [0.87, 3.47, 10.53], [3.21, 1.86, 10.69], [5.53, 4.02, 11.02], [3.22, 4.24, 12.57], [7.97, 4.87, 13.08], [4.69, 1.71, 12.96], [1.59, 2.14, 13.23], [3.11, 0.7, 15.04], [1.6, 3.14, 15.68], [5.76, -0.06, 15.59], [4.7, 2.83, 15.82], [7.02, 2.73, 17.51], [4.67, 0.52, 17.83], [2.4, 2.07, 17.96], [0.07, 0.05, 18.07], [3.21, 4.53, 19.71], [0.85, 2.4, 20.06], [6.25, 3.99, 20.16], [3.86, 1.83, 20.49], [6.24, 1.63, 22.07], [4.73, 4.27, 22.37], [1.56, 1.07, 22.43], [7.72, 3.77, 22.77], [2.41, 3.49, 24.35], [7.72, 1.4, 24.63], [5.37, 2.99, 24.83], [3.06, 0.78, 25.1], [2.31, 6.86, 3.26], [4.7, 9.04, 3.66], [7.01, 7.42, 3.71], [9.33, 9.53, 3.99], [6.16, 5.04, 5.6], [8.51, 7.19, 5.92], [3.18, 5.57, 6.04], [5.52, 7.72, 6.33], [3.17, 7.98, 7.93], [4.69, 5.33, 8.25], [7.86, 8.52, 8.34], [1.68, 5.85, 8.66], [7.0, 6.13, 10.24], [1.7, 8.3, 10.55], [4.08, 6.64, 10.68], [6.36, 8.86, 10.97], [4.08, 9.2, 12.56], [8.57, 9.64, 12.77], [5.56, 6.46, 13.01], [2.72, 7.01, 13.12], [3.95, 5.44, 15.05], [5.4, 7.64, 15.72], [7.5, 2.8, 14.88], [6.69, 5.19, 15.6], [7.84, 7.41, 17.3], [5.41, 5.32, 17.86], [3.06, 6.96, 17.51], [0.87, 4.8, 18.14], [4.05, 9.33, 19.68], [1.77, 7.18, 19.96], [7.05, 8.79, 20.15], [4.71, 6.65, 20.42], [7.08, 6.43, 22.02], [5.57, 9.07, 22.38], [2.4, 5.89, 22.44], [8.56, 8.56, 22.79], [3.25, 8.28, 24.33], [8.57, 6.2, 24.61], [6.21, 7.78, 24.82], [3.91, 5.6, 25.1], [5.33, 0.3, 3.05], [3.81, 1.76, 4.22], [2.31, 3.24, 5.38], [8.51, 4.71, 6.53], [6.18, 1.39, 7.71], [4.68, 2.86, 8.85], [3.2, 4.32, 10.04], [0.82, 1.01, 11.17], [7.07, 2.57, 12.36], [5.52, 3.98, 13.66], [9.13, 4.77, 15.38], [3.14, 4.41, 17.15], [4.7, 2.99, 18.39], [6.21, 1.51, 19.56], [0.03, 0.06, 20.64], [2.38, 3.41, 21.84], [3.89, 1.94, 23.0], [5.39, 0.51, 24.19], [7.74, 3.89, 25.31], [6.18, 5.1, 3.05], [4.66, 6.57, 4.23], [3.16, 8.03, 5.39], [9.36, 9.52, 6.54], [7.02, 6.19, 7.71], [5.52, 7.67, 8.87], [4.03, 9.14, 10.03], [1.7, 5.82, 11.2], [7.81, 7.32, 12.3], [6.3, 8.82, 13.57], [7.93, 7.12, 14.76], [4.01, 9.28, 17.11], [5.5, 7.79, 18.3], [7.06, 6.35, 19.46], [0.89, 4.87, 20.68], [3.22, 8.2, 21.8], [4.74, 6.74, 22.97], [6.23, 5.32, 24.17], [8.59, 8.68, 25.32], [0.98, 5.28, 14.85]]}, "notes_on_the_results": {"doubts": ["For S in place of Cu, with one Cu vacancy, at the boundary: its lowest form has an atom on another element's site, and might come apart. Such forms weren't sought systematically, so other cells may have one that was missed. In r²SCAN, at the relaxations' settings, it lies 0.26 eV under the lowest relaxed form with none, from which its barriers would be that much lower.", "For S in place of Cu, with one Cu vacancy, at the boundary: its route along [01-1] passes a form with an atom on another element's site, and such routes weren't sought systematically.", "For S in place of Cu, with one Cu vacancy, at the boundary: its route along the normal to [01-1] passes a form with an atom on another element's site, and such routes weren't sought systematically.", "For S in place of Cu, with one Cu vacancy, in the perfect crystal: its lowest form has an atom on another element's site, and might come apart. Such forms weren't sought systematically, so other cells may have one that was missed. In r²SCAN, at the relaxations' settings, it lies 1.17 eV under the lowest relaxed form with none, from which its barriers would be that much lower.", "For S in place of Cu, with one Cu vacancy, in the perfect crystal: its route in any direction passes a form with an atom on another element's site, and such routes weren't sought systematically."]}, "run_times": ["search for forms and paths on the learned potential PET-MAD (143 atoms): 7,454 s on 16 vCPUs (AMD EPYC).", "r²SCAN relaxations of forms, paths and saddles in the DFT code, 50 runs (95 to 143 atoms): 86 to 2,500 s each on 8 vCPUs (AMD EPYC, Intel Xeon).", "search for forms and paths on the learned potential PET-MAD, 13 runs (95 to 143 atoms): 2 to 2,787 s each on 8 vCPUs (AMD EPYC, Intel Xeon).", "r²SCAN single point, with a search for lower electronic states, in the DFT code, 10 runs (143 atoms): 31 to 48 s each on one H100.", "PBEsol stresses of the perfect crystal, for its lattice, in the DFT code (6 atoms): 51 s on 16 vCPUs (AMD EPYC).", "PBEsol single point, with a search for lower electronic states, in the DFT code, 3 runs (143 atoms): 20 to 22 s each on one H100.", "RPBE stresses of the perfect crystal, for its lattice, in the DFT code (6 atoms): 49 s on 16 vCPUs (AMD EPYC).", "RPBE single point, with a search for lower electronic states, in the DFT code, 3 runs (143 atoms): 18 to 25 s each on one H100.", "r²SCAN single point, with a search for lower electronic states, in the DFT code (144 atoms): 30 s on one H200.", "PBEsol single point, with a search for lower electronic states, in the DFT code (144 atoms): 15 s on one H200.", "RPBE single point, with a search for lower electronic states, in the DFT code (144 atoms): 20 s on one H200.", "r²SCAN single point, with a search for lower electronic states, in the DFT code, 8 runs (95 to 96 atoms): 247 to 439 s each on 8 vCPUs (AMD EPYC, AMD EPYC 9755, Intel Xeon).", "PBEsol single point, with a search for lower electronic states, in the DFT code, 5 runs (95 to 96 atoms): 116 to 166 s each on 8 vCPUs (AMD EPYC, AMD EPYC 9755).", "RPBE single point, with a search for lower electronic states, in the DFT code, 5 runs (95 to 96 atoms): 129 to 522 s each on 8 vCPUs (AMD EPYC, AMD EPYC 9755, Intel Xeon)."]}